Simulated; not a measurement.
{"formula": "Sr2InReN4", "space_group": "P-1", "property": "effective masses", "method": {"name": "r²SCAN without spin–orbit coupling or phonons, as the bare bands' conductivity masses, averaged over each edge's carriers at 300 K", "program": "The DFT code and BoltzTraP2 26.3.1", "known_error": "In our tests against HSE06 with spin–orbit coupling, r²SCAN's mean masses were 8% off for the electrons of 12 semiconductors and 13% off for the holes of nine, which were mostly too light."}, "notes": ["A carrier's mass is the harmonic mean over directions.", "The distance to the next band is the least at one k-point, among the states within 0.1 eV of the edge.", "Spin–orbit coupling on its heavy atoms can change the masses markedly.", "Coordinates of k are in the reciprocal axes of the conventional cell.", "The remaining notes are on the crystal's structure and ground state.", "The gap in r²SCAN is typically 20 to 30% too narrow, by our tests."], "structure": {"cell": {"a": 5.744, "b": 6.172, "c": 8.278, "alpha": 87.12, "beta": 85.4, "gamma": 89.6}, "sites": [["Sr", "2i", 0.2055, 0.226, 0.0237], ["Sr", "2i", 0.2258, 0.2116, 0.5356], ["In", "2i", 0.2869, 0.6882, 0.225], ["Re", "2i", 0.2603, 0.7138, 0.705], ["N", "2i", 0.0801, 0.4791, 0.773], ["N", "2i", 0.1517, 0.9475, 0.8059], ["N", "2i", 0.2462, 0.7833, 0.4877], ["N", "2i", 0.4356, 0.3412, 0.2618]], "relaxed_in": "r²SCAN", "starting_structure": "a guess, made by putting other elements into another crystal's structure, and relaxing or resizing it with learned potentials"}, "values": {"electron_mass_mₑ": 1.6, "electron_masses_by_direction_mₑ": {"at 2° from the normal to the bc plane": 0.76, "at 7° from b": 1.9, "at 9° from the normal to the ab plane": 10}, "electron_density_of_states_mass_mₑ": 2.3, "effective_density_of_conduction_states_at_300_K_per_cm3": 8.8e+19, "conduction_bottom_at": "zone-boundary point k = (0.5, 0, 0)", "distance_to_the_next_conduction_band_eV": 0.29, "hole_mass_mₑ": 1.3, "hole_masses_by_direction_mₑ": {"at 14° from [110]": 0.65, "at 16° from [101]": 1.9, "at 22° from [1−1−1]": 5.2}, "hole_density_of_states_mass_mₑ": 2.1, "effective_density_of_valence_states_at_300_K_per_cm3": 7.4e+19, "valence_top_at": "zone-boundary point k = (0.5, 0.5, 0)", "distance_to_the_next_valence_band_eV": 0.19}, "ground_state": {"method": "r²SCAN", "program": "dft", "energy_above_hull_meV_per_atom": 0, "magnetic_order": "none"}, "run_times": {"this_property": ["r²SCAN single point with band energies, 5 runs (16 atoms, 36 k-points): from 8 s (bands at 98 k-points) to 22 s (bands at 320 k-points) on 16 vCPUs, summing to 88 s.", "BoltzTraP2, band interpolation and Boltzmann transport (16 atoms, 4 bands, 628 irreducible k-points): 7 s on 4 vCPUs (Intel Xeon).", "Together these used 24 vCPU-minutes."]}}